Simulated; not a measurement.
{"formula": "P2TeSe6", "space_group": "R3", "property": "Raman spectrum", "method": {"name": "harmonic modes at Γ, from force constants by displacements in r²SCAN+rVV10, and Born charges and Raman tensors by perturbation theory in r²SCAN, with Placzek's formula for a powder's areas at 532 nm and 300 K, off resonance", "program": "The DFT code, with our own scripts for the modes, their symmetries and their areas", "known_error": "In our tests on 40 insulators, half of 110 measured Raman lines were met within 1.4%, and nine in ten within 7%; the line of largest area was the one that is measured strongest in 8 of 10 crystals (whose spectra we took from memory), and no efficiency was set against a measured one."}, "notes": ["Strongest means of largest area. Widths aren't calculated, and a narrow line may stand taller.", "Only a few kinds of bond are examined in naming a mode's motion, so it may also stretch others.", "Polar modes are given at their transverse frequencies, with only the Raman area that is scattered within about 15 cm⁻¹ of those. Their longitudinal and oblique waves scatter at other frequencies, and are left out of the lines, the total and the shares.", "Stability away from Γ wasn't calculated.", "The values leave out spin–orbit coupling.", "The remaining notes are on the crystal's structure and ground state.", "The gap in r²SCAN+rVV10 is typically 20 to 30% too narrow, by our tests.", "With spin–orbit coupling a gap in r²SCAN+rVV10 is usually too narrow, so it needn't be nearer the real one than the gap without."], "caution": "Some of these results are doubtful; see the notes after them.", "values": {"lines_allowed_by_symmetry": 16, "strongest_line_cm-1": 142, "strongest_line_percent_of_area": 33, "strongest_line_efficiency_1e-9_per_cm_per_sr": 22000, "total_efficiency_1e-9_per_cm_per_sr": 68000, "lines": [{"frequency_cm-1": 48, "symmetry": "A", "area_percent_of_strongest": null, "kinetic_energy_and_motion": "Se 93%; turns P₂Se₆ groups"}, {"frequency_cm-1": 52, "symmetry": "E", "area_percent_of_strongest": 11, "kinetic_energy_and_motion": "Se 99%; turns P₂Se₆ groups"}, {"frequency_cm-1": 75, "symmetry": "A", "area_percent_of_strongest": 82, "kinetic_energy_and_motion": "Se 100%; bends P₂Se₆ groups"}, {"frequency_cm-1": 82, "symmetry": "E", "area_percent_of_strongest": 4, "kinetic_energy_and_motion": "Se 88%; bends P₂Se₆ groups"}, {"frequency_cm-1": 107, "symmetry": "E", "area_percent_of_strongest": 16, "kinetic_energy_and_motion": "Se 53%, Te 39%; stretches Te–Se"}, {"frequency_cm-1": 109, "symmetry": "A", "area_percent_of_strongest": 2, "kinetic_energy_and_motion": "Te 45%, P 34%, Se 21%"}, {"frequency_cm-1": 116, "symmetry": "E", "area_percent_of_strongest": 22, "kinetic_energy_and_motion": "Se 78%; bends P₂Se₆ groups"}, {"frequency_cm-1": 141, "symmetry": "E", "area_percent_of_strongest": 27, "kinetic_energy_and_motion": "Se 83%; bends P₂Se₆ groups"}, {"frequency_cm-1": 142, "symmetry": "A", "area_percent_of_strongest": 100, "kinetic_energy_and_motion": "Se 99%; bends P₂Se₆ groups"}, {"frequency_cm-1": 159, "symmetry": "E", "area_percent_of_strongest": 2, "kinetic_energy_and_motion": "Se 93%; bends P₂Se₆ groups"}, {"frequency_cm-1": 195, "symmetry": "A", "area_percent_of_strongest": "<1", "kinetic_energy_and_motion": "Se 73%, Te 25%; stretches Te–Se"}, {"frequency_cm-1": 215, "symmetry": "A", "area_percent_of_strongest": 17, "kinetic_energy_and_motion": "Se 96%; stretches P–P"}, {"frequency_cm-1": 302, "symmetry": "A", "area_percent_of_strongest": "<1", "kinetic_energy_and_motion": "P 54%, Se 41%; stretches P–Se symmetrically"}, {"frequency_cm-1": 426, "symmetry": "E", "area_percent_of_strongest": 3, "kinetic_energy_and_motion": "P 82%, Se 16%; stretches P–Se antisymmetrically"}, {"frequency_cm-1": 439, "symmetry": "E", "area_percent_of_strongest": 17, "kinetic_energy_and_motion": "P 81%, Se 19%; stretches P–Se antisymmetrically"}, {"frequency_cm-1": 468, "symmetry": "A", "area_percent_of_strongest": "<1", "kinetic_energy_and_motion": "P 95%; stretches P–Se symmetrically"}], "optical_modes_by_where_symmetry_allows_them": {"Raman and infrared": "8A + 8E"}, "mean_electronic_permittivity": 10.29}, "structure": {"cell": {"a": 6.466, "c": 20.009}, "sites": [["P", "3a", 0, 0, 0], ["P", "3a", 0, 0, 0.112], ["Te", "3a", 0, 0, 0.3881], ["Se", "9b", 0.0106, 0.6709, 0.8098], ["Se", "9b", 0.0183, 0.3342, 0.6357]], "relaxed_in": "r²SCAN+rVV10", "starting_structure": "a guess, made by putting other elements into another crystal's structure, and relaxing or resizing it with learned potentials"}, "ground_state": {"method": "r²SCAN+rVV10", "program": "dft", "energy_above_hull_meV_per_atom": 0, "magnetic_order": "none"}, "notes_on_the_results": {"notes": ["Its lines under 50 cm⁻¹ aren't counted among the strongest, in the shares or in the efficiencies. They lie close to the laser's own line, and their areas go nearly as the inverse square of an unsure frequency. As calculated, and in percent of the strongest line above 50 cm⁻¹, the area is under 1 at 48 cm⁻¹.", "The line at 75 cm⁻¹ is 82% as strong as the strongest, so a small error could make them change places.", "A spectrum might not resolve the strongest and the line at 140.6 cm⁻¹. As one line, they would have an efficiency of 28602 × 10⁻⁹ per cm and steradian, but only vibrations that symmetry makes equal count as one line here.", "In the vibration at 142 cm⁻¹, with the largest move of an atom taken as 0.1 Å, the first-order changes of length include +0.06 Å for P–P (2.24 Å long) and +0.09 Å for Te–Se (2.82 to 2.85 Å long).", "For the three strongest lines above 50 cm⁻¹, the sites with at least 15% of the kinetic energy are: Se2 (52%) and Se1 (47%) in the A line at 142 cm⁻¹; Se2 (58%) and Se1 (42%) in the A line at 75 cm⁻¹; Se2 (42%) and Se1 (40%) in the E line at 141 cm⁻¹. An element's sites are numbered in the structure's order.", "With a least direct gap of only 1.63 eV in r²SCAN+rVV10, the Raman strengths are rough, and in our test a gap of 1.2 eV gave ZnO the wrong strongest line. They grow fast as a gap narrows, so any error in the gap shows in them, and a laser of 2.33 eV that is near the real gap, or above it, gives other strengths, by resonance."]}, "run_times": {"this_property": ["r²SCAN+rVV10 finite-difference Γ-point phonons with their ground state (9 atoms, 81 k-points): 98 s on 16 vCPUs (Intel Xeon).", "r²SCAN DFPT permittivity and Born charges with their ground state (9 atoms, 81 k-points, further k-points of its own for the field's response): 45 s on 16 vCPUs (AMD EPYC).", "r²SCAN DFPT Raman tensors and χ⁽²⁾ with their ground state (9 atoms, 4×4×4 k-mesh, 7×7×7 k-mesh for the density and further k-points of its own for the field's response): 8.0 min on 16 vCPUs (Intel Xeon).", "Together these used 2.8 vCPU-hours."]}}